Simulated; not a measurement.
{"reaction": "Ir(acac)(cod) + SiCl4 → Ir(cod)Cl + SiCl3OC(CH3)(CHC(CH3)(O))", "what": "Exchange of ligands in the gas: acac on Ir changes places with Cl on the Si of SiCl4.", "abbreviations": {"acac": "acetylacetonate, C5H7O2", "cod": "1,5-cyclooctadiene, C8H12"}, "about": "One reaction of two uncharged molecules in the gas. The first is a precursor for atomic layer or chemical vapour deposition, a fragment of one or the product of its earlier exchanges, and the other a co-reactant, etchant, by-product or radical that it may meet. Such reactions run where doses overlap, and are only analogues of those on a surface. The reaction was listed by rule, so the same pair may react faster in another way, and its molecules may never have been made. Each is taken as a monomer, though some, such as BH3 and many of Al's, dimerise. Formulas show which atoms are joined, and no multiple bonds.", "method": {"program": "PySCF 2.15.1, in Gaussian basis sets with density fitting. Elements beyond Kr have scalar-relativistic core potentials, and lighter ones no relativity.", "search": "The learned potential OrbMol-v2 searched each molecule's shapes, conformers and spins. It sought the path from random guesses with the bonds half made, and by drawing the free molecules together, and followed each saddle down on both sides. Isomers of one complex are taken to interconvert freely.", "structures": "The lowest few forms of each molecule and the lowest path's saddles were relaxed in ωB97X-D3(BJ), in def2-TZVP with def2-SVP on C and H. So were that path's intermediates, and the reactants' complex and the deepest one where the potential binds them by over 34 kJ/mol, in one whole spin. That functional also gave the harmonic vibrations (by finite differences), the dipoles, the Mayer bond orders and the Hirshfeld charges, whose free atoms are spherical, spin-restricted Hartree–Fock ones.", "energies": "Single points on those structures in def2-TZVPD, with no counterpoise correction. ωB97M-V is the main method, and each molecule has the spin that is lowest in it. Open shells are unrestricted, and so is a singlet saddle, pair's complex or molecule with a partly filled d shell, where ωB97X-D3(BJ) finds that lower. Those states were tested for stability only in that functional, from which the others start. The d⁰ molecules of Cr, Ru and Os were tested too, unless a doubt says otherwise, but are taken as open shells only where all four functionals prefer that by 8 kJ/mol or more, since exact exchange favours it. Other singlet molecules are restricted and untested. r²SCAN has no exact exchange, and usually puts barriers too low. Spin–orbit coupling is left out, but for the levels of free O, OH and halogen atoms, which are from separate first-order PBE0 runs in our DFT code.", "thermal_terms": "Ideal gases at 1 bar, of rigid rotors with unscaled harmonic vibrations, each in one conformer. The entropy of modes under about 100 cm⁻¹ is damped by Grimme's formula. All the methods share these terms."}, "known_errors": ["Against measurements on small molecules, ωB97M-V missed three of our five marks. Its reaction enthalpies are off by 7 kJ/mol on average (8%) in 27 cases with no transition metal, which passed, and by 20 (24%) in 14 with one, which missed. Its 16 rates of abstraction are off threefold on average, which passed. Its 12 other rates are off twentyfold, and their changes between like cases by 106%, which missed. The worst are its only two of transition metals: Ti(NMe2)4 with NH3 is ten million times too slow, for no known reason, and Fe(CO)4 with H2, which changes spin, 20,000 times too fast. Its 20 activation energies are off by 7 kJ/mol (42%), which missed. In that order CCSD(T), which lacks that Ti case, is off by 6%, 16%, elevenfold, eightfold and 21%. Four more cases have no calculated rate. Nearly all the rates are of silanes and germanes, and none is of Mo, W, Ru, Rh or Ir, nor of an exchange between centres, a silylation, an addition to an oxo or a transfer of O.", "In 47 random cases with a rate, most of them small, a separate search from other random starts gave one over ten times higher in 1 (2%), by 300,000 times, and over ten times lower in 2.", "DFT refines only the potential's lowest saddle for a stage, unless that fails. "], "molecules": {"Ir(acac)(cod)": {"spin": "singlet", "reacting_bonds": ["Ir–O 2.06 Å, order 0.44; summed over that group's 2 donor atoms, 0.87"], "charges_e": ["Ir +0.20"], "dipole_D": 1.87, "symmetry_number": 2}, "SiCl4": {"spin": "singlet", "reacting_bonds": ["Si–Cl 2.02 Å, order 1.25"], "charges_e": ["Si +0.34"], "dipole_D": 0.01, "symmetry_number": 12}, "Ir(cod)Cl": {"spin": "singlet", "reacting_bonds": ["Ir–Cl 2.29 Å, order 0.84"], "charges_e": ["Ir +0.24"], "dipole_D": 4.66, "symmetry_number": 1}, "SiCl3OC(CH3)(CHC(CH3)(O))": {"spin": "singlet", "reacting_bonds": ["Si–O 1.72 Å, order 0.93; summed over that group's 2 donor atoms, 1.65"], "charges_e": ["Si +0.38"], "dipole_D": 8.16, "symmetry_number": 1}}, "reaction_enthalpy_at_298_K_kJ_mol": {"ωB97M-V": 88.4, "PW6B95-D3(BJ)": 78.6, "PBE0-D3(BJ)": 83.8, "r²SCAN-D4": 89.7, "range": "11.1 kJ/mol, 13% of their mean size", "signs": "agree"}, "of_which_zero_point_kJ_mol": -0.4, "reaction_entropy_at_298_K_J_mol_K": 35.3, "ωB97M-V_reaction_free_energy_at_1_bar_kJ_mol": {"100 °C": 75.5, "200 °C": 72.3, "300 °C": 69.3, "400 °C": 66.2}, "paths": [{"whole_spin": "singlet", "tries": 208, "path": "The lowest found, which DFT didn't confirm whole, so it has no rate. A lower one may exist.", "stages": [{"imaginary_mode_cm-1": "130i", "enthalpy_over_the_free_reactants_at_298_K_kJ_mol": {"ωB97M-V": 47.9, "PW6B95-D3(BJ)": 51.8, "PBE0-D3(BJ)": 56.5, "r²SCAN-D4": 62.4, "range": "14.5 kJ/mol, 27% of their mean size", "signs": "agree"}, "of_which_zero_point_kJ_mol": 1.0, "entropy_at_298_K_J_mol_K": -183.8, "parting": ["Ir–O 2.10 Å, order 0.35; summed over that group's 2 donor atoms, 0.57", "Si–Cl 2.06 Å, order 1.10"], "forming": ["Ir–Cl 2.86 Å, order 0.15", "Si–O 2.21 Å, order 0.30"], "charge_on_the_first_reactants_atoms_e": 0.11, "structure_Å": "Ir 0.00 0.00 0.00; C -4.32 0.56 0.41; H -4.86 1.48 0.12; H -4.89 -0.30 0.00; H -4.28 0.47 1.50; C -2.93 0.53 -0.17; O -2.04 0.01 0.53; C -2.73 1.08 -1.48; H -3.50 1.75 -1.87; C -1.70 0.74 -2.32; C -1.56 1.36 -3.68; H -0.63 1.95 -3.69; H -1.45 0.59 -4.45; H -2.41 2.01 -3.93; O -0.78 -0.15 -2.01; C 0.56 -0.15 1.98; H -0.25 -0.59 2.56; C 0.40 1.23 1.62; H -0.53 1.71 1.94; C 1.58 2.18 1.42; H 1.30 3.19 1.77; H 2.43 1.86 2.04; C 1.98 2.25 -0.07; H 3.04 2.52 -0.19; H 1.39 3.04 -0.56; C 1.67 0.95 -0.79; H 1.54 1.05 -1.87; C 2.05 -0.35 -0.32; H 2.17 -1.12 -1.09; C 2.84 -0.58 0.96; H 3.50 0.28 1.15; H 3.51 -1.44 0.82; C 1.91 -0.83 2.16; H 1.71 -1.91 2.24; H 2.38 -0.53 3.11; Cl -0.36 -2.67 -0.94; Si -0.52 -2.15 -2.93; Cl 1.04 -1.19 -3.86; Cl -2.43 -1.90 -3.61; Cl -0.18 -4.05 -3.71"}, {"no_saddle_in_DFT": "The potential has one between an intermediate with both the old and the new bonds and the products' complex. Its run crashed, or ran out of time or memory."}], "lowest_complexes_found": [{"what": "the products' complex", "enthalpy_over_the_free_reactants_at_298_K_kJ_mol": {"ωB97M-V": -37.5, "PW6B95-D3(BJ)": -43.6, "PBE0-D3(BJ)": -38.4, "r²SCAN-D4": -29.4, "range": "14.2 kJ/mol, 38% of their mean size", "signs": "agree"}, "entropy_at_298_K_J_mol_K": -181.7, "parting": ["Ir–O 3.36 Å, order 0.00", "Si–Cl 2.45 Å, order 0.55"], "forming": ["Ir–Cl 2.37 Å, order 0.51", "Si–O 1.77 Å, order 0.85; summed over that group's 2 donor atoms, 1.68"], "other_bonds_between_the_two": ["Ir–Cl 2.38 Å, order 0.48"], "charge_on_the_first_reactants_atoms_e": 0.25}, {"what": "an intermediate with both the old and the new bonds", "enthalpy_over_the_free_reactants_at_298_K_kJ_mol": {"ωB97M-V": 29.8, "PW6B95-D3(BJ)": 23.1, "PBE0-D3(BJ)": 35.0, "r²SCAN-D4": 46.2, "range": "23.1 kJ/mol, 69% of their mean size", "signs": "agree"}, "entropy_at_298_K_J_mol_K": -192.6, "parting": ["Ir–O 2.24 Å, order 0.14", "Si–Cl 2.26 Å, order 0.81"], "forming": ["Ir–Cl 2.56 Å, order 0.33", "Si–O 1.79 Å, order 0.82; summed over that group's 2 donor atoms, 1.36"], "other_bonds_between_the_two": ["Ir–Cl 2.52 Å, order 0.36"], "charge_on_the_first_reactants_atoms_e": 0.34}]}], "run_times": ["search over shapes, conformers and spins, with the learned potential OrbMol-v2 (35 atoms): 185 s on 16 vCPUs (AMD EPYC).", "ωB97X-D3(BJ) relaxations and vibrations, and single points in four functionals, in PySCF, 2 runs (18 to 35 atoms): 1,150 to 6,619 s each on 16 vCPUs (AMD EPYC).", "search over shapes, conformers and spins, with the learned potential OrbMol-v2, 3 runs (5 to 22 atoms): 10 to 119 s each on 4 vCPUs (AMD EPYC, Intel Xeon).", "ωB97X-D3(BJ) relaxations and vibrations, and single points in four functionals, in PySCF, 2 runs (5 to 22 atoms): 105 to 1,727 s each on 8 vCPUs (AMD EPYC).", "search for a reaction's path, with the learned potential OrbMol-v2, 2 runs (40 atoms): 1,983 to 4,165 s each on 16 vCPUs (AMD EPYC, Intel Xeon).", "ωB97X-D3(BJ) saddle search and vibrations, and single points in four functionals, in PySCF (40 atoms): 13,445 s on 32 vCPUs (Intel Xeon).", "a saddle search in PySCF, with no result as it passed its time limit: 60,004 s on 32 vCPUs (AMD EPYC).", "a saddle search in PySCF, with no result as it passed its time limit: 60,004 s on 60 vCPUs (Intel Xeon).", "ωB97X-D3(BJ) relaxation of a complex, its vibrations, and single points in four functionals, in PySCF, 2 runs (40 atoms): 22,722 to 23,818 s each on 32 vCPUs (AMD EPYC)."]}